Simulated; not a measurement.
{"title": "Ordered monolayers of R–SO₃H (R = dodecyl) on bare Ag(111)", "method": "Plane-wave PAW DFT in VASP 6.6.1, at 0 K with no vibrations. rev-vdW-DF2 relaxed the structures, and r²SCAN+rVV10, optB88-vdW and BEEF-vdW are single points on those. The three vdW-DFs use VASP's recommended PAW datasets at 500 eV, and r²SCAN+rVV10 harder ones at 600 eV. The single points have real-space projectors, a dipole correction and on a metal a finer mesh of k-points than the relaxations. Smearing is Gaussian, of 0.15 eV on a metal and otherwise 0.03, and energies are extrapolated to none. At each density, rigid molecules with extended chains were packed from random starts, the learned potential PET-MAD-S with D3 relaxed and varied the best of those, and DFT relaxed the lowest few. The free molecule is the lowest of up to four conformers, with its chain extended.", "known_errors": "This kind of calculation missed our marks against measured monolayers, each of which was compared at its measured density, or else at the one with the lowest energy per molecule. For 33 layers the change of work function was off by 0.5 to 0.6 eV (69 to 87%, by the functional), mostly too negative, which is about as poor as guessing one value. Only 8 of those were measured from a clean face, and there rev-vdW-DF2 was off by 0.4 eV (56%). The tilts of 22 were off by 23° (109%), mostly too large. The thicknesses of 13 were off by 18%, and the densities of 18 by 19%, both mostly too small. The energies are unchecked. A second, harder search of 55 random layers found a packing over 0.1 eV lower for 3 of them, by up to 0.3 eV (16%). It moved their changes of work function, which depend strongly on the packing, by about 0.14 eV (12%) on average, and by up to 1.6 eV. Finer k-points moved 16 layers' energies by at most 0.02 eV (0.3% on average). The layer is a perfect crystal with at most three molecules in its cell, on a flat face. So small a cell can space the heads unevenly, which overstates a layer's crowding. A real layer has disordered chains, domains and pinholes, and may rebuild the face, as thiolates do on Cu, Ag and Au by binding adatoms. The search started from the stated form of the head, with acidic protons free to move, so another form may be lower. No barrier to forming the layer, or to its falling apart, was calculated. The energies leave out the entropy that a gas loses on binding, and any solvent, so they don't by themselves say which density forms. ", "face": {"name": "bare Ag(111)", "made": "The slab was cut from the bulk crystal, with 4 atomic layers. The lowest 2 are held at the bulk's places. It keeps the lattice constants of r²SCAN+rVV10, and was relaxed again in each layer's own cell."}, "molecule": {"formula": "C₁₂H₂₆O₃S", "smiles": "OS(=O)(=O)CCCCCCCCCCCC", "R": "dodecyl"}, "equation": "R–SO₃H → RSO₃* + ½ H₂", "notation": "* marks what is on the face, and a negative energy is downhill from the clean face and the gas. A tilt is from the face's normal, and the thickness runs from the clean face's highest atom to each molecule's highest, both other than H, and is averaged over the cell's molecules. The change of work function is that of the vacuum level over the face, against that under the slab.", "layers": [{"molecules_per_nm²": 4.63, "area_per_molecule_Å²": 21.6, "molecules_in_the_cell": 1, "k_points": "10×10", "energy_of_the_equation_per_molecule_eV": {"rev-vdW-DF2": -1.73, "r²SCAN+rVV10": -2.08, "optB88-vdW": -2.3, "BEEF-vdW": -1.23}, "energy_per_area_in_rev-vdW-DF2_eV_per_nm²": -8.0, "change_of_work_function_eV": {"rev-vdW-DF2": -1.12, "r²SCAN+rVV10": -1.05, "optB88-vdW": -1.12, "BEEF-vdW": -0.87}, "work_function_of_the_clean_slab_eV": {"rev-vdW-DF2": 4.77, "r²SCAN+rVV10": 4.53, "optB88-vdW": 4.8, "BEEF-vdW": 4.65}, "tilt_of_each_tail_degrees": [37], "thickness_Å": 15.3, "gauche_bonds_within_the_cell's_tails": 0, "each_molecule's_bonds_to_the_face_Å": ["O–Ag 2.25, O–Ag 2.30, O–Ag 2.39"], "packings_relaxed_with_the_potential": 66, "DFT's_other_packings_above_it_eV_per_molecule": [0.0, 0.12]}, {"molecules_per_nm²": 3.97, "area_per_molecule_Å²": 25.2, "molecules_in_the_cell": 2, "k_points": "4×9", "energy_of_the_equation_per_molecule_eV": {"rev-vdW-DF2": -1.72, "r²SCAN+rVV10": -2.03, "optB88-vdW": -2.27, "BEEF-vdW": -1.35}, "energy_per_area_in_rev-vdW-DF2_eV_per_nm²": -6.8, "change_of_work_function_eV": {"rev-vdW-DF2": -1.02, "r²SCAN+rVV10": -0.97, "optB88-vdW": -0.99, "BEEF-vdW": -0.79}, "work_function_of_the_clean_slab_eV": {"rev-vdW-DF2": 4.8, "r²SCAN+rVV10": 4.55, "optB88-vdW": 4.81, "BEEF-vdW": 4.67}, "tilt_of_each_tail_degrees": [46, 44], "thickness_Å": 14.0, "gauche_bonds_within_the_cell's_tails": 0, "each_molecule's_bonds_to_the_face_Å": ["O–Ag 2.23, O–Ag 2.33, O–Ag 2.41", "O–Ag 2.30, O–Ag 2.35, O–Ag 2.38"], "packings_relaxed_with_the_potential": 80, "DFT's_other_packings_above_it_eV_per_molecule": [0.1, 0.14]}, {"molecules_per_nm²": 3.47, "area_per_molecule_Å²": 28.8, "molecules_in_the_cell": 1, "k_points": "7×8", "energy_of_the_equation_per_molecule_eV": {"rev-vdW-DF2": -1.7, "r²SCAN+rVV10": -1.98, "optB88-vdW": -2.25, "BEEF-vdW": -1.34}, "energy_per_area_in_rev-vdW-DF2_eV_per_nm²": -5.9, "change_of_work_function_eV": {"rev-vdW-DF2": 0.75, "r²SCAN+rVV10": 0.81, "optB88-vdW": 0.78, "BEEF-vdW": 0.94}, "work_function_of_the_clean_slab_eV": {"rev-vdW-DF2": 4.81, "r²SCAN+rVV10": 4.56, "optB88-vdW": 4.82, "BEEF-vdW": 4.68}, "tilt_of_each_tail_degrees": [51], "thickness_Å": 12.7, "gauche_bonds_within_the_cell's_tails": 0, "each_molecule's_bonds_to_the_face_Å": ["O–Ag 2.28, O–Ag 2.41, O–Ag 2.42"], "packings_relaxed_with_the_potential": 80, "DFT's_other_packings_above_it_eV_per_molecule": [0.03, 0.05]}], "between_the_densities": {"molecules_per_nm²_with_the_lowest_energy_per_molecule": {"rev-vdW-DF2": 4.63, "r²SCAN+rVV10": 4.63, "optB88-vdW": 4.63, "BEEF-vdW": 3.97}, "one_density_is_within_0.05_eV_of_the_lowest_in_every_method": true, "energy_of_each_added_molecule_eV": {"from 3.47 to 3.97 per nm²": {"rev-vdW-DF2": -1.9, "r²SCAN+rVV10": -2.4, "optB88-vdW": -2.4, "BEEF-vdW": -1.4}, "from 3.97 to 4.63 per nm²": {"rev-vdW-DF2": -1.8, "r²SCAN+rVV10": -2.4, "optB88-vdW": -2.5, "BEEF-vdW": -0.5}}, "note": "An added molecule's energy is a small difference between two layers, which magnifies their errors several times."}, "structure_of_one_layer": {"molecules_per_nm²": 4.63, "cell_Å": [[-4.324, 2.496, 0.0], [0.0, -4.993, 0.0], [0.0, 0.0, 42.0]], "atoms_Å": ["Ag -1.44 -0.83 1.00 held", "Ag 0.00 -1.66 3.35 held", "Ag -2.88 0.01 5.74", "Ag -1.45 -0.85 8.06", "Ag -2.88 1.66 1.00 held", "Ag -1.44 0.83 3.35 held", "Ag 0.01 -0.01 5.74", "Ag -2.91 1.68 8.13", "Ag 0.00 -3.33 1.00 held", "Ag -2.88 -1.66 3.35 held", "Ag -1.45 -2.49 5.74", "Ag 0.01 -3.32 8.02", "O -4.46 -0.98 10.26", "S -5.66 -1.69 10.76", "O -5.71 -3.11 10.35", "O -6.92 -0.96 10.49", "C -5.41 -1.73 12.53", "C -5.18 -0.34 13.13", "C -4.63 -0.45 14.56", "C -4.31 0.89 15.21", "C -3.69 0.75 16.59", "C -3.35 2.08 17.26", "C -2.68 1.92 18.62", "C -2.32 3.25 19.29", "C -1.64 3.08 20.64", "C -1.29 4.40 21.33", "C -0.62 4.22 22.70", "C -0.31 5.54 23.39", "H -6.29 -2.25 12.96", "H -4.52 -2.37 12.65", "H -6.12 0.23 13.12", "H -4.47 0.20 12.49", "H -3.71 -1.07 14.54", "H -5.35 -1.01 15.20", "H -3.63 1.46 14.55", "H -5.24 1.50 15.28", "H -2.77 0.14 16.51", "H -4.37 0.18 17.25", "H -4.27 2.69 17.37", "H -2.68 2.67 16.59", "H -1.76 1.32 18.51", "H -3.34 1.34 19.29", "H -1.67 3.84 18.62", "H -3.24 3.86 19.42", "H -0.71 2.48 20.51", "H -2.29 2.48 21.31", "H -0.63 5.00 20.68", "H -2.21 5.00 21.45", "H -1.28 3.60 23.34", "H 0.31 3.63 22.57", "H -1.23 6.12 23.57", "H 0.18 5.38 24.37", "H 0.36 6.16 22.78"]}, "run_times": ["rev-vdW-DF2 relaxation of a molecule in VASP, with the learned potential PET-MAD-S choosing the steps, 3 runs (42 atoms): 428 to 532 s each on 32 vCPUs (AMD EPYC, Intel Xeon).", "single points of a molecule in VASP, in rev-vdW-DF2, optB88-vdW, BEEF-vdW (42 atoms): 502 s on 32 vCPUs (AMD EPYC).", "single points of a molecule in VASP, in r²SCAN+rVV10 (42 atoms): 347 s on 32 vCPUs (AMD EPYC).", "rev-vdW-DF2 relaxation of a molecule in VASP, with the learned potential PET-MAD-S choosing the steps (2 atoms): 160 s on 8 vCPUs (AMD EPYC).", "single points of a molecule in VASP, in rev-vdW-DF2, optB88-vdW, BEEF-vdW (2 atoms): 206 s on 8 vCPUs (AMD EPYC).", "single points of a molecule in VASP, in r²SCAN+rVV10 (2 atoms): 183 s on 8 vCPUs (AMD EPYC).", "search over packings with the learned potential PET-MAD-S and D3, 2 runs (53 to 57 atoms): 177 to 199 s each on 16 vCPUs (AMD EPYC, Intel Xeon).", "rev-vdW-DF2 relaxation in VASP, with the learned potential PET-MAD-S choosing the steps, 9 runs (53 to 110 atoms): 590 to 4,073 s each on 32 vCPUs (AMD EPYC, Intel Xeon).", "rev-vdW-DF2 relaxation in VASP, with the learned potential PET-MAD-S choosing the steps, 8 runs (12 to 28 atoms): 354 to 2,210 s each on 16 vCPUs (AMD EPYC, Intel Xeon).", "single points in VASP, in rev-vdW-DF2, optB88-vdW, BEEF-vdW, 5 runs (53 to 110 atoms): 884 to 2,525 s each on 32 vCPUs (AMD EPYC, Intel Xeon).", "single points in VASP, in r²SCAN+rVV10, 6 runs (12 to 110 atoms): 882 to 4,290 s each on 32 vCPUs (AMD EPYC, Intel Xeon).", "single points in VASP, in rev-vdW-DF2, with spin, 3 runs (53 to 110 atoms): 301 to 853 s each on 32 vCPUs (AMD EPYC).", "single points in VASP, in rev-vdW-DF2, optB88-vdW, BEEF-vdW, 5 runs (12 to 28 atoms): 939 to 2,211 s each on 16 vCPUs (AMD EPYC, Intel Xeon).", "search over packings with the learned potential PET-MAD-S and D3 (110 atoms): 435 s on 32 vCPUs (AMD EPYC)."]}